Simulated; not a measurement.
{"material": "P6₃mc CdSe(10-10) on C2/c SrGeO₃(10-1)", "family": "junctions of semiconductors and insulators", "design": {"substrate": "SrGeO3", "film": "CdSe", "fit": 1}, "method": "One abrupt interface between two stoichiometric slabs in vacuum, at 0 K, with the film strained to the substrate. Indices are on the axes of each space group's standard setting. Each crystal was relaxed beforehand in r²SCAN+rVV10 in VASP. The learned potential PET-MAD ranked its faces and endings, and with D3 chose the arrangement, and but for magnetic metals and some other magnets set the film's thinning and inner displacements and each slab's far face, which DFT holds as they are. r²SCAN+rVV10 in our DFT code (PAW, 480 eV, dipole correction) relaxed up to 6 Å on each side of the interface, and the same atoms of each slab alone, for up to three pairs of endings. The values are those of the pair with the highest work of separation less the cost of its two cuts, which is the potential's less what the bare slabs gain in DFT. Band edges are those of the unstrained bulk crystals in HSE06, plus any spin–orbit shift from r²SCAN in VASP, lined up by the atoms' potentials in each slab's middle, and followed to the interface along any field there.", "check_against_measurements": {"summary": "The valence offsets were compared with published measurements on 103 pairs, whatever face was measured, and the conduction offsets on 40, many of them derived from measured gaps. They were 0.91 and 0.93 eV off (root mean square). Half of the valence offsets were within 0.38 eV, but 19 missed by over 1 eV, and the worst by 3.9 eV. Sorted afterwards, those with a face that is said to be made neutral by a partly filled plane, or with a warning of a field, did no better than predicting no change, and those with a gap of over 6 eV were about 1.2 eV off. The work and the dipole are unchecked. About a fifth of the library was added after this comparison: most of its magnets, ordered alloys and semimetals, every crystal of over 24 atoms, and those with Pr, Nd or a noble gas.", "properties": {"valence offset": {"bar": "missed, with a mean error in a change of 0.92 eV, against a bar of 0.35 and 1.76 for predicting no change", "least_change_taken_as_resolved": "0.95 eV"}, "conduction offset": {"bar": "missed, with a mean error in a change of 0.70 eV, against a bar of 0.35 and 1.42 for predicting no change", "least_change_taken_as_resolved": "0.95 eV"}}}, "warnings": ["Only those faces of SrGeO₃ that have small cells were tried, so it may have one of lower energy.", "Nothing tests how far the two crystals would react in time, or whether this interface could be grown. Other faces, endings or oxygen contents can give very different values."], "substrate": {"formula": "SrGeO3", "space_group": "C2/c", "lattice_lengths_A": [12.496, 7.228, 11.258], "face": "(10-1)", "cells_in_the_ending": 1, "outer_planes_before_relaxing": "O₂, Sr₂Ge₂ at 1.3 Å, O₄ at 1.7 Å, O₂ at 1.9 Å", "on_the_relaxed_bare_face": "each element's outermost atom lies at a depth of 0.0 Å for O, 1.1 Å for Sr and 1.3 Å for Ge", "hse06_gap_eV": 5.27, "r2scan_rvv10_gap_without_spin_orbit_coupling_eV": 4.02, "spin_orbit_coupling_included": true, "bare_ionisation_energy_eV": 8.08, "bare_electron_affinity_eV": 2.81}, "film": {"formula": "CdSe", "space_group": "P6_3mc", "lattice_lengths_A": [4.328, 4.328, 7.049], "face": "(10-10)", "cells_in_the_ending": 1, "outer_planes_before_relaxing": "CdSe, CdSe at 1.2 Å", "on_the_relaxed_bare_face": "each element's outermost atom lies at a depth of 0.0 Å for Se and 0.7 Å for Cd", "note": "The lattice lengths are the unstrained crystal's, and the bare levels the strained film's.", "hse06_gap_eV": 1.46, "r2scan_rvv10_gap_without_spin_orbit_coupling_eV": 1.08, "spin_orbit_coupling_included": true, "bare_ionisation_energy_eV": 6.21, "bare_electron_affinity_eV": 4.75}, "fit": "3 cells of CdSe(10-10) on 1 of SrGeO₃(10-1), with [0001] along [010], in 97.3 Å² and 192 atoms; the film is strained by +3.6% and +2.5% in the plane and −3.2% along its normal", "values": {"valence_offset_eV": 2.12, "conduction_offset_eV": -1.7, "work_of_separation_J_per_m2": 0.51, "shortest_distance_across_A": 2.19, "interface_dipole_eV": 0.24, "alignment": "straddling (type I), with the lower conduction edge in CdSe and the higher valence edge in CdSe"}, "standard_errors": {}, "definitions": {"valence_offset_eV": "The film's valence edge less the substrate's.", "conduction_offset_eV": "The film's conduction edge less the substrate's.", "work_of_separation_J_per_m2": "The energy to part the interface into two relaxed slabs, with the film still strained.", "shortest_distance_across_A": "The shortest distance between an atom of the substrate and one of the film.", "interface_dipole_eV": "How far joining raises the film's levels against the substrate's, from where a common vacuum level puts them."}, "search": ["the learned potential PET-MAD, with D3's dispersion, relaxed 32 placings, and has a work of separation of 0.53 J/m² for this one", "SrGeO₃ ends, before relaxing and in one cell of its face, in O₂, Sr₂Ge₂ at 1.3 Å, O₄ at 1.7 Å, O₂ at 1.9 Å", "CdSe ends, before relaxing and in one cell of its face, in CdSe, CdSe at 1.2 Å"], "other_endings": [], "bonding": "shortest distance across 2.19 Å (Cd–O, the film's atom first); contacts within 1.17 times their covalent radii and 0.7 Å of both atoms' shortest: Cd–O 2.1 per nm² at 2.19–2.27 Å, Se–Sr 2.1 per nm² at 3.24–3.55 Å, Cd–Sr 1.0 per nm² at 3.90 Å", "structure": {"cell_A": [[7.228, 0.0, 0.0], [0.0, 13.456, 0.0], [0.0, 0.0, 53.76]], "symbols": "O O Sr Sr Ge Ge O O O O O O Sr Sr Ge Ge O O O O O O O O Ge Ge Sr Sr O O O O Sr Sr Ge Ge O O O O O O Sr Sr Ge Ge O O O O O O O O Ge Ge Sr Sr O O O O Sr Sr Ge Ge O O O O O O Sr Sr Ge Ge O O O O O O O O Ge Ge Sr Sr O O O O Sr Sr Ge Ge O O O O O O Sr Sr Ge Ge O O O O O O O O Ge Ge Sr Sr O O Cd Se Cd Se Cd Se Cd Se Cd Se Cd Se Cd Se Cd Se Cd Se Cd Se Cd Se Cd Se Cd Se Cd Se Cd Se Cd Se Cd Se Cd Se Cd Se Cd Se Cd Se Cd Se Cd Se Cd Se Cd Se Cd Se Cd Se Cd Se Cd Se Cd Se Cd Se Cd Se Cd Se Cd Se Cd Se Cd Se", "substrate_atoms": 120, "positions_from_the_learned_potential_A": [[2.7, 3.59, 6.59], [0.89, 10.3, 6.6], [1.97, 8.47, 7.74], [1.65, 1.73, 7.74], [3.21, 4.61, 7.83], [0.4, 11.33, 7.83], [5.85, 11.42, 8.13], [4.99, 4.68, 8.12], [6.72, 2.32, 8.36], [4.13, 9.05, 8.36], [2.81, 6.24, 8.23], [0.81, 12.97, 8.22], [5.49, 0.27, 9.28], [5.35, 6.99, 9.28], [4.81, 10.39, 9.16], [6.03, 3.67, 9.16], [1.11, 10.46, 9.3], [2.51, 3.73, 9.3], [0.65, 7.8, 9.9], [2.96, 1.07, 9.9], [4.06, 11.61, 10.11], [6.78, 4.89, 10.11], [5.05, 2.77, 10.39], [5.79, 9.5, 10.39], [0.34, 9.39, 10.51], [3.27, 2.66, 10.51], [1.72, 5.7, 10.77], [1.89, 12.43, 10.77], [6.57, 13.26, 11.35], [4.28, 6.53, 11.35], [0.68, 10.19, 11.99], [2.93, 3.46, 11.99], [5.46, 4.34, 12.49], [5.39, 11.07, 12.49], [6.88, 0.68, 12.79], [3.97, 7.41, 12.79], [2.17, 7.32, 12.94], [1.44, 0.59, 12.94], [3.18, 11.9, 13.13], [0.44, 5.17, 13.13], [6.53, 2.29, 13.28], [4.32, 9.01, 13.28], [1.81, 9.78, 14.09], [1.81, 3.05, 14.09], [1.12, 6.41, 14.09], [2.49, 13.14, 14.09], [4.71, 6.41, 14.09], [6.13, 13.14, 14.09], [4.32, 3.81, 14.9], [6.53, 10.54, 14.9], [0.44, 7.65, 15.05], [3.18, 0.93, 15.05], [1.44, 12.23, 15.25], [2.17, 5.51, 15.25], [3.97, 5.41, 15.4], [6.88, 12.14, 15.4], [5.39, 1.76, 15.69], [5.46, 8.48, 15.69], [2.94, 9.33, 16.23], [0.68, 2.6, 16.23], [4.29, 6.31, 16.83], [6.55, 13.04, 16.83], [1.84, 0.43, 17.37], [1.77, 7.16, 17.37], [3.26, 10.23, 17.66], [0.35, 3.5, 17.66], [5.79, 3.41, 17.81], [5.06, 10.14, 17.81], [6.79, 7.99, 18.0], [4.05, 1.26, 18.0], [2.91, 11.83, 18.15], [0.7, 5.1, 18.15], [5.42, 5.87, 18.97], [5.42, 12.59, 18.97], [4.74, 2.5, 18.97], [6.11, 9.23, 18.97], [1.1, 2.5, 18.97], [2.52, 9.23, 18.97], [0.7, 13.36, 19.78], [2.91, 6.63, 19.78], [4.05, 3.74, 19.93], [6.79, 10.47, 19.93], [5.06, 8.32, 20.12], [5.79, 1.6, 20.12], [0.35, 1.5, 20.27], [3.26, 8.23, 20.27], [1.77, 11.3, 20.57], [1.84, 4.57, 20.57], [6.56, 5.46, 21.08], [4.36, 12.19, 21.11], [0.68, 2.4, 21.7], [2.95, 9.1, 21.72], [5.5, 9.95, 22.24], [5.32, 3.2, 22.28], [6.89, 6.27, 22.55], [3.99, 13.0, 22.57], [2.21, 12.85, 22.64], [1.44, 6.16, 22.69], [3.15, 4.04, 23.02], [0.43, 10.77, 22.87], [6.57, 7.86, 23.13], [4.26, 1.12, 23.21], [1.71, 1.95, 23.8], [1.84, 8.63, 23.82], [1.16, 11.99, 23.83], [2.41, 5.28, 23.95], [4.75, 11.92, 23.78], [6.12, 5.23, 23.78], [4.39, 9.4, 24.82], [6.43, 2.64, 24.59], [0.47, 13.35, 24.58], [3.1, 6.61, 24.76], [1.33, 4.32, 25.0], [2.18, 10.97, 24.87], [3.95, 11.02, 25.13], [6.77, 4.23, 25.16], [5.3, 7.23, 25.33], [5.65, 0.5, 25.45], [4.29, 12.09, 26.43], [5.99, 5.08, 26.42], [6.34, 12.03, 46.43], [3.9, 12.03, 47.17], [3.2, 9.78, 45.95], [0.43, 9.78, 45.94], [6.78, 0.81, 43.41], [4.09, 0.82, 43.41], [3.19, 12.03, 42.28], [0.5, 12.03, 42.32], [6.8, 12.02, 39.83], [4.11, 12.03, 39.79], [3.19, 9.79, 38.65], [0.5, 9.78, 38.69], [6.8, 0.81, 36.2], [4.11, 0.82, 36.16], [3.19, 12.03, 35.02], [0.5, 12.03, 35.06], [6.8, 12.02, 32.57], [4.11, 12.03, 32.53], [3.17, 9.78, 31.42], [0.48, 9.78, 31.46], [6.92, 0.68, 29.15], [4.19, 0.85, 28.92], [2.87, 12.05, 28.1], [0.32, 12.03, 27.76], [6.34, 3.06, 46.43], [3.9, 3.06, 47.17], [3.2, 0.81, 45.95], [0.43, 0.81, 45.94], [6.78, 5.3, 43.41], [4.09, 5.3, 43.41], [3.19, 3.06, 42.28], [0.5, 3.05, 42.32], [6.8, 3.05, 39.83], [4.11, 3.06, 39.79], [3.19, 0.82, 38.65], [0.5, 0.81, 38.69], [6.8, 5.3, 36.2], [4.11, 5.3, 36.16], [3.19, 3.06, 35.02], [0.5, 3.05, 35.06], [6.8, 3.05, 32.57], [4.11, 3.06, 32.53], [3.25, 0.81, 31.41], [0.58, 0.81, 31.6], [6.81, 5.21, 28.53], [4.06, 5.39, 29.02], [2.94, 3.12, 28.49], [0.52, 2.79, 27.81], [6.34, 7.54, 46.43], [3.9, 7.54, 47.17], [3.2, 5.3, 45.95], [0.43, 5.3, 45.94], [6.78, 9.78, 43.41], [4.09, 9.79, 43.41], [3.19, 7.54, 42.28], [0.5, 7.54, 42.32], [6.8, 7.54, 39.83], [4.11, 7.54, 39.79], [3.19, 5.3, 38.65], [0.5, 5.3, 38.69], [6.8, 9.78, 36.2], [4.11, 9.79, 36.16], [3.19, 7.54, 35.02], [0.5, 7.54, 35.06], [6.8, 7.54, 32.57], [4.11, 7.54, 32.53], [3.04, 5.31, 31.5], [0.38, 5.3, 31.27], [6.78, 9.84, 28.95], [4.05, 9.74, 28.93], [2.73, 7.54, 28.4], [0.34, 7.7, 27.59]], "relaxed_positions_A": [[2.7, 3.59, 6.59], [0.89, 10.3, 6.6], [1.97, 8.47, 7.74], [1.65, 1.73, 7.74], [3.21, 4.61, 7.83], [0.4, 11.33, 7.83], [5.85, 11.42, 8.13], [4.99, 4.68, 8.12], [6.72, 2.32, 8.36], [4.13, 9.05, 8.36], [2.81, 6.24, 8.23], [0.81, 12.97, 8.22], [5.49, 0.27, 9.28], [5.35, 6.99, 9.28], [4.81, 10.39, 9.16], [6.03, 3.67, 9.16], [1.11, 10.46, 9.3], [2.51, 3.73, 9.3], [0.65, 7.8, 9.9], [2.96, 1.07, 9.9], [4.06, 11.61, 10.11], [6.78, 4.89, 10.11], [5.05, 2.77, 10.39], [5.79, 9.5, 10.39], [0.34, 9.39, 10.51], [3.27, 2.66, 10.51], [1.72, 5.7, 10.77], [1.89, 12.43, 10.77], [6.57, 13.26, 11.35], [4.28, 6.53, 11.35], [0.68, 10.19, 11.99], [2.93, 3.46, 11.99], [5.46, 4.34, 12.49], [5.39, 11.07, 12.49], [6.88, 0.68, 12.79], [3.97, 7.41, 12.79], [2.17, 7.32, 12.94], [1.44, 0.59, 12.94], [3.18, 11.9, 13.13], [0.44, 5.17, 13.13], [6.53, 2.29, 13.28], [4.32, 9.01, 13.28], [1.81, 9.78, 14.09], [1.81, 3.05, 14.09], [1.12, 6.41, 14.09], [2.49, 13.14, 14.09], [4.71, 6.41, 14.09], [6.13, 13.14, 14.09], [4.32, 3.81, 14.9], [6.53, 10.54, 14.9], [0.44, 7.65, 15.05], [3.18, 0.93, 15.05], [1.44, 12.23, 15.25], [2.17, 5.51, 15.25], [3.97, 5.41, 15.4], [6.88, 12.14, 15.4], [5.39, 1.76, 15.69], [5.46, 8.48, 15.69], [2.94, 9.33, 16.23], [0.68, 2.6, 16.23], [4.29, 6.31, 16.83], [6.55, 13.04, 16.83], [1.84, 0.43, 17.37], [1.77, 7.16, 17.37], [3.26, 10.23, 17.66], [0.35, 3.5, 17.66], [5.79, 3.41, 17.81], [5.06, 10.14, 17.81], [6.79, 7.99, 18.0], [4.05, 1.26, 18.0], [2.91, 11.83, 18.15], [0.7, 5.1, 18.15], [5.42, 5.87, 18.97], [5.42, 12.59, 18.97], [4.74, 2.5, 18.97], [6.11, 9.23, 18.97], [1.1, 2.5, 18.97], [2.52, 9.23, 18.97], [0.7, 13.36, 19.78], [2.91, 6.63, 19.78], [4.05, 3.74, 19.93], [6.79, 10.47, 19.93], [5.06, 8.32, 20.12], [5.79, 1.6, 20.12], [0.35, 1.5, 20.27], [3.26, 8.23, 20.27], [1.77, 11.3, 20.57], [1.84, 4.57, 20.57], [6.56, 5.45, 21.07], [4.35, 12.19, 21.09], [0.69, 2.4, 21.7], [2.94, 9.11, 21.72], [5.5, 9.95, 22.24], [5.32, 3.21, 22.28], [6.89, 6.27, 22.53], [3.99, 13.0, 22.56], [2.21, 12.86, 22.63], [1.44, 6.17, 22.68], [3.15, 4.04, 23.0], [0.44, 10.77, 22.86], [6.57, 7.87, 23.11], [4.26, 1.13, 23.19], [1.71, 1.95, 23.79], [1.84, 8.64, 23.81], [1.15, 12.0, 23.82], [2.41, 5.28, 23.93], [4.75, 11.93, 23.78], [6.13, 5.24, 23.77], [4.38, 9.4, 24.78], [6.44, 2.64, 24.57], [0.46, 13.36, 24.56], [3.12, 6.62, 24.74], [1.33, 4.34, 25.0], [2.19, 10.98, 24.87], [3.95, 11.02, 25.12], [6.78, 4.23, 25.16], [5.31, 7.23, 25.31], [5.64, 0.51, 25.46], [4.3, 12.08, 26.42], [5.99, 5.08, 26.41], [6.33, 12.02, 46.42], [3.89, 12.02, 47.16], [3.19, 9.78, 45.94], [0.42, 9.78, 45.93], [6.77, 0.81, 43.4], [4.08, 0.81, 43.4], [3.18, 12.03, 42.26], [0.49, 12.02, 42.31], [6.79, 12.02, 39.82], [4.1, 12.03, 39.78], [3.18, 9.78, 38.64], [0.49, 9.78, 38.68], [6.79, 0.81, 36.19], [4.1, 0.81, 36.15], [3.18, 12.03, 35.01], [0.49, 12.02, 35.05], [6.79, 12.02, 32.56], [4.1, 12.03, 32.52], [3.15, 9.78, 31.43], [0.47, 9.78, 31.45], [6.9, 0.67, 29.15], [4.18, 0.85, 28.91], [2.88, 12.06, 28.1], [0.33, 12.03, 27.74], [6.33, 3.05, 46.42], [3.89, 3.05, 47.16], [3.19, 0.81, 45.94], [0.42, 0.81, 45.93], [6.77, 5.29, 43.4], [4.08, 5.3, 43.4], [3.18, 3.06, 42.26], [0.49, 3.05, 42.31], [6.79, 3.05, 39.82], [4.1, 3.06, 39.78], [3.18, 0.81, 38.64], [0.49, 0.81, 38.68], [6.79, 5.29, 36.19], [4.1, 5.3, 36.15], [3.18, 3.06, 35.01], [0.49, 3.05, 35.05], [6.79, 3.05, 32.56], [4.1, 3.06, 32.52], [3.23, 0.81, 31.41], [0.57, 0.8, 31.59], [6.8, 5.22, 28.52], [4.06, 5.39, 29.02], [2.93, 3.13, 28.5], [0.52, 2.78, 27.82], [6.33, 7.54, 46.42], [3.89, 7.54, 47.16], [3.19, 5.3, 45.94], [0.42, 5.3, 45.93], [6.77, 9.78, 43.4], [4.08, 9.78, 43.4], [3.18, 7.54, 42.26], [0.49, 7.54, 42.31], [6.79, 7.54, 39.82], [4.1, 7.54, 39.78], [3.18, 5.3, 38.64], [0.49, 5.29, 38.68], [6.79, 9.78, 36.19], [4.1, 9.78, 36.15], [3.18, 7.54, 35.01], [0.49, 7.54, 35.05], [6.79, 7.54, 32.56], [4.1, 7.54, 32.52], [3.03, 5.31, 31.51], [0.38, 5.3, 31.26], [6.78, 9.84, 28.94], [4.05, 9.74, 28.93], [2.74, 7.54, 28.4], [0.35, 7.71, 27.58]], "largest_force_eV_per_A": 0.049}, "run_times": ["structure search with the learned potential PET-MAD and D3 (192 atoms): 404 s on 16 vCPUs (AMD EPYC).", "r²SCAN+rVV10 potentials and edges of a bulk crystal in our DFT code, 2 runs (4 to 30 atoms): 6 to 19 s each on 16 vCPUs (AMD EPYC).", "HSE06 band edges of a bulk crystal in our DFT code (30 atoms): 25 s on 60 vCPUs (Intel Xeon).", "HSE06 band edges of a bulk crystal in our DFT code (4 atoms): 26 s on 16 vCPUs (Intel Xeon).", "r²SCAN+rVV10 relaxation of a slab in our DFT code, 3 runs (72 to 192 atoms): 52 to 732 s each on 16 vCPUs (AMD EPYC).", "r²SCAN+rVV10 single point of a slab in our DFT code, 3 runs (72 to 192 atoms): 133 to 631 s each on 16 vCPUs (AMD EPYC)."]}